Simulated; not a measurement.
{"material": "Pa-3 CuS₂(110) on F-43m ScPdSb(110)", "family": "metals on semiconductors and insulators", "design": {"substrate": "ScPdSb", "film": "CuS2", "fit": 1}, "method": "One abrupt interface between two stoichiometric slabs in vacuum, at 0 K, with the film strained to the substrate. Indices are on the axes of each space group's standard setting. Each crystal was relaxed beforehand in r²SCAN+rVV10 in VASP. The learned potential PET-MAD ranked its faces and endings, and with D3 chose the arrangement, and but for magnetic metals and some other magnets set the film's thinning and inner displacements and each slab's far face, which DFT holds as they are. r²SCAN+rVV10 in our DFT code (PAW, 480 eV, dipole correction) relaxed up to 6 Å on each side of the interface, and the same atoms of each slab alone, for up to three pairs of endings. The values are those of the pair with the highest work of separation less the cost of its two cuts, which is the potential's less what the bare slabs gain in DFT. Band edges are those of the unstrained bulk crystals in HSE06, plus any spin–orbit shift from r²SCAN in VASP, lined up by the atoms' potentials in each slab's middle, and followed to the interface along any field there.", "check_against_measurements": {"summary": "The barriers were compared with published measurements on 249 pairs, whatever face was measured and with a pair's two barriers related by its measured gap, and were 0.45 eV off for electrons and 0.53 for holes (root mean square), with the largest misses on wide gaps. Their differences between two substrates under one metal beat predicting none, though for electrons only narrowly without the gaps of over 5 eV, but those between two metals on one substrate didn't: they were 0.44 eV off against 0.38, though 70% of those measured at 0.2 eV or more had the right sign. The works were compared with those of 62 pairs, mostly from liquid drops on ceramics or glass and then raised by 28% (the median by which the solid metals' calculated surface energies exceed their liquids' measured surface tensions), and were 0.76 J/m² too high on average, most of all on nitrides, SiC and diamond, and their differences were worse than predicting none (1.04 against 0.54 J/m²). The dipole is unchecked. Where two metals' barriers were calculated to differ by 0.65 eV or more, the measured difference was typically a third of that, so a ranking of metals is the calculation's, and may not hold in real contacts. The 25 electron barriers that were calculated at 0.6 eV or less, with 1.5 eV or more for holes, were 0.5 eV too low on average. About a fifth of the library was added after this comparison: most of its magnets, ordered alloys and semimetals, every crystal of over 24 atoms, and those with Pr, Nd or a noble gas. Eleven electron barriers with those metals, seven of them Cr's, were then 0.77 eV off, or 0.43 without Cr on BN, which was 2.2 eV too low. Three more were stopped unfinished.", "properties": {"electron barrier": {"bar": "missed, with an error in a change of substrate of 0.63 eV, against a bar of 0.40 and 1.31 for predicting no change", "least_change_taken_as_resolved": "0.65 eV"}, "hole barrier": {"bar": "missed, with an error in a change of substrate of 0.80 eV, against a bar of 0.40 and 1.71 for predicting no change", "least_change_taken_as_resolved": "0.8 eV"}}, "failed": {"a barrier's change between two metals on one substrate": "an error of 0.44 eV, against a bar of 0.40 and 0.38 for predicting no change", "work of separation": "an error in a change of 1.04 J/m², against a bar of 0.45 and 0.54 for predicting no change"}}, "known_limit": "Against measurements of liquid metals on crystals with a gap, this method's works of separation did worse than predicting no change. They are those of ideal, clean faces, and can be many times the measured ones, above all on diamond, SiC and nitrides. Our DFT code often warns that a k-mesh, which is shifted off Γ, lacks the crystal's symmetry. For 107 bulk crystals with that warning, the HSE06 gaps were within 0.1 eV of VASP's. Its effect on the slabs is untested.", "warnings": ["Nothing tests how far the two crystals would react in time, or whether this interface could be grown. Other faces, endings or oxygen contents can give very different values."], "caution": "Some of these results are doubtful; see the notes after them.", "substrate": {"formula": "ScPdSb", "space_group": "F-43m", "lattice_lengths_A": [6.328, 6.328, 6.328], "face": "(110)", "cells_in_the_ending": 1, "outer_planes_before_relaxing": "ScPdSb, ScPdSb at 2.2 Å", "on_the_relaxed_bare_face": "each element's outermost atom lies at a depth of 0.0 Å for Sb, 0.3 Å for Sc and 0.3 Å for Pd", "hse06_gap_eV": 0.4, "r2scan_rvv10_gap_without_spin_orbit_coupling_eV": 0.33, "spin_orbit_coupling_included": true, "bare_ionisation_energy_eV": 3.99, "bare_electron_affinity_eV": 3.59}, "film": {"formula": "CuS2", "space_group": "Pa-3", "lattice_lengths_A": [5.761, 5.761, 5.761], "face": "(110)", "cells_in_the_ending": 1, "outer_planes_before_relaxing": "S, Cu₂S₂ at 0.8 Å, S at 1.6 Å, S at 2.0 Å", "on_the_relaxed_bare_face": "each element's outermost atom lies at a depth of 0.0 Å for S and 1.1 Å for Cu", "note": "The lattice lengths are the unstrained crystal's, and the bare levels the strained film's.", "bare_work_function_eV": 5.42}, "fit": "2 cells of CuS₂(110) on 3 of ScPdSb(110), with [1-10] along [1-1-2], in 84.9 Å² and 162 atoms; the film is strained by −4.9% and −4.9% in the plane and +5.7% along its normal", "values": {"electron_barrier_eV": 0.59, "hole_barrier_eV": -0.19, "work_of_separation_J_per_m2": 2.14, "shortest_distance_across_A": 2.41, "interface_dipole_eV": 1.24}, "standard_errors": {"electron_barrier_eV": 0.2, "hole_barrier_eV": 0.2, "interface_dipole_eV": 0.2}, "definitions": {"electron_barrier_eV": "The substrate's conduction edge less the Fermi level.", "hole_barrier_eV": "The Fermi level less the substrate's valence edge.", "work_of_separation_J_per_m2": "The energy to part the interface into two relaxed slabs, with the film still strained.", "shortest_distance_across_A": "The shortest distance between an atom of the substrate and one of the film.", "interface_dipole_eV": "How far joining raises the film's levels against the substrate's, from where a common vacuum level puts them.", "standard_errors": "Rough allowances for tied endings, a field in a slab, charge in r²SCAN's bands or a semimetal's gap on the k-mesh. They aren't statistical, and leave out the method's own error."}, "search": ["the learned potential PET-MAD, with D3's dispersion, relaxed 32 placings, and has a work of separation of 2.23 J/m² for this one", "ScPdSb ends, before relaxing and in one cell of its face, in ScPdSb, ScPdSb at 2.2 Å", "CuS₂ ends, before relaxing and in one cell of its face, in S, Cu₂S₂ at 0.8 Å, S at 1.6 Å, S at 2.0 Å"], "other_endings": [], "bonding": "shortest distance across 2.41 Å (S–Pd, the film's atom first); contacts within 1.17 times their covalent radii and 0.7 Å of both atoms' shortest: S–Pd 4.7 per nm² at 2.41–2.54 Å, S–Sc 12.9 per nm² at 2.43–2.87 Å, S–Sb 2.4 per nm² at 2.46–2.55 Å, Cu–Sc 1.2 per nm² at 2.77 Å", "structure": {"cell_A": [[4.475, 6.328, 0.0], [-8.949, 6.328, 0.0], [0.0, 0.0, 48.0]], "symbols": "Sc Pd Sb Sc Pd Sb Sc Pd Sb Sc Pd Sb Sc Pd Sb Sc Pd Sb Sc Pd Sb Sc Pd Sb Sc Pd Sb Sc Pd Sb Sc Pd Sb Sc Pd Sb Sc Pd Sb Sc Pd Sb Sc Pd Sb Sc Pd Sb Sc Pd Sb Sc Pd Sb Sc Pd Sb Sc Pd Sb Sc Pd Sb Sc Pd Sb Sc Pd Sb Sc Pd Sb Sc Pd Sb Sc Pd Sb Sc Pd Sb Sc Pd Sb Sc Pd Sb Sc Pd Sb S Cu Cu S S S S Cu Cu S S S S Cu Cu S S S S Cu Cu S S S S Cu Cu S S S S Cu Cu S S S S Cu Cu S S S S Cu Cu S S S S Cu Cu S S S S Cu Cu S S S S Cu Cu S S S S Cu Cu S S S", "substrate_atoms": 90, "positions_from_the_learned_potential_A": [[-2.23, 9.43, 6.97], [-4.47, 7.83, 6.96], [-2.23, 6.23, 6.69], [-4.47, 6.32, 9.05], [-2.24, 11.07, 9.11], [-4.47, 9.5, 9.08], [-2.24, 9.49, 11.32], [-4.47, 7.91, 11.32], [-2.24, 6.33, 11.32], [-4.47, 6.33, 13.55], [-2.24, 11.07, 13.55], [-4.47, 9.49, 13.55], [-2.24, 9.49, 15.79], [-4.47, 7.91, 15.79], [-2.24, 6.33, 15.79], [-4.47, 6.33, 18.03], [-6.71, 4.75, 18.03], [-4.47, 9.49, 18.03], [-2.24, 9.49, 20.27], [-4.47, 7.91, 20.27], [-2.24, 6.33, 20.27], [-4.47, 6.33, 22.53], [-6.71, 4.76, 22.49], [-4.46, 9.49, 22.48], [-2.26, 9.5, 24.68], [-4.46, 7.92, 24.74], [-2.25, 6.31, 24.75], [-5.26, 7.37, 28.26], [-6.71, 4.94, 26.9], [-4.37, 9.73, 26.78], [-6.71, 9.43, 6.97], [0.01, 1.5, 6.96], [-6.7, 6.23, 6.69], [-4.47, 12.65, 9.05], [2.24, 4.74, 9.11], [0.0, 3.17, 9.08], [2.24, 3.16, 11.32], [-0.0, 1.58, 11.32], [-6.71, 6.33, 11.32], [-8.95, 6.33, 13.55], [2.24, 4.75, 13.55], [0.0, 3.16, 13.55], [2.24, 3.16, 15.79], [0.0, 1.58, 15.79], [-6.71, 6.33, 15.79], [0.0, 0.0, 18.03], [2.24, 4.75, 18.03], [0.0, 3.16, 18.03], [-6.71, 9.49, 20.27], [0.0, 1.58, 20.27], [-6.71, 6.33, 20.27], [-8.94, 6.34, 22.51], [2.25, 4.77, 22.48], [-0.0, 3.17, 22.46], [-6.65, 9.47, 24.63], [-0.02, 1.63, 24.73], [-6.7, 6.4, 24.73], [0.18, 0.44, 27.33], [2.3, 4.78, 26.83], [-0.04, 3.75, 26.43], [-2.23, 3.11, 6.97], [0.01, 7.83, 6.96], [2.25, 6.23, 6.69], [0.0, 6.32, 9.05], [-2.24, 4.74, 9.11], [-4.47, 3.17, 9.08], [-2.24, 3.16, 11.32], [0.0, 7.91, 11.32], [2.24, 6.33, 11.32], [0.0, 6.33, 13.55], [-2.24, 4.75, 13.55], [-4.47, 3.16, 13.55], [-2.24, 3.16, 15.79], [0.0, 7.91, 15.79], [2.24, 6.33, 15.79], [-0.0, 6.33, 18.03], [-2.24, 4.75, 18.03], [-4.47, 3.16, 18.03], [-2.24, 3.16, 20.27], [0.0, 7.91, 20.27], [2.24, 6.33, 20.27], [-0.01, 6.32, 22.53], [-2.25, 4.75, 22.49], [-0.01, 9.46, 22.52], [-2.31, 3.13, 24.66], [-0.03, 7.89, 24.83], [2.26, 6.35, 24.71], [-0.16, 6.55, 28.08], [-2.27, 4.84, 27.03], [-4.54, 3.52, 26.69], [-0.65, 2.92, 41.31], [0.01, 7.26, 40.01], [-2.14, 4.08, 40.12], [2.18, 6.74, 40.39], [-2.12, 7.91, 40.48], [-4.01, 5.34, 39.77], [-0.58, 5.32, 39.04], [-5.57, 4.16, 38.32], [-3.28, 7.21, 38.35], [0.19, 8.6, 38.2], [-2.37, 2.89, 38.15], [-1.58, 6.02, 37.4], [1.79, 6.03, 36.99], [-2.21, 4.13, 36.1], [0.03, 7.27, 36.13], [0.05, 3.54, 36.11], [-4.47, 4.7, 36.14], [-1.75, 8.52, 35.33], [-2.85, 2.2, 34.82], [-3.32, 7.27, 33.99], [-5.56, 4.11, 34.01], [-2.03, 5.34, 34.01], [-0.14, 6.01, 34.04], [-3.82, 2.82, 33.16], [-0.44, 2.93, 32.74], [0.06, 7.15, 31.97], [-2.19, 4.17, 31.82], [2.28, 6.74, 31.91], [-2.11, 7.86, 31.93], [-4.02, 5.33, 31.11], [-0.46, 5.6, 30.3], [-5.75, 4.29, 29.95], [-3.29, 7.25, 30.17], [0.04, 8.96, 29.09], [-2.46, 3.38, 29.43], [-2.72, 7.03, 28.04], [-5.12, 6.08, 41.31], [-4.47, 10.43, 40.01], [-6.62, 7.24, 40.12], [-2.3, 9.91, 40.39], [2.35, 4.74, 40.48], [0.46, 2.18, 39.77], [-5.06, 8.48, 39.04], [-1.1, 1.0, 38.32], [1.19, 4.05, 38.35], [-4.28, 11.76, 38.2], [-6.84, 6.06, 38.15], [-6.05, 9.19, 37.4], [-2.69, 9.19, 36.99], [-6.68, 7.3, 36.1], [-4.45, 10.43, 36.13], [-4.43, 6.7, 36.11], [0.0, 1.54, 36.14], [2.73, 5.35, 35.33], [-7.33, 5.37, 34.82], [1.16, 4.12, 33.98], [-1.08, 0.96, 34.0], [-6.51, 8.55, 34.06], [-4.61, 9.2, 34.05], [-8.25, 6.02, 33.15], [-4.95, 6.05, 32.78], [-4.45, 10.29, 31.94], [-6.6, 7.4, 31.96], [-2.24, 9.88, 31.88], [2.41, 4.72, 31.74], [0.5, 2.14, 31.11], [-5.15, 8.52, 30.44], [-1.37, 1.45, 30.08], [1.1, 4.05, 29.99], [2.4, 6.69, 28.28], [-7.13, 5.84, 29.08], [1.4, 2.64, 28.17]], "relaxed_positions_A": [[-2.23, 9.43, 6.97], [-4.47, 7.83, 6.96], [-2.23, 6.23, 6.69], [-4.47, 6.32, 9.05], [-2.24, 11.07, 9.11], [-4.47, 9.5, 9.08], [-2.24, 9.49, 11.32], [-4.47, 7.91, 11.32], [-2.24, 6.33, 11.32], [-4.47, 6.33, 13.55], [-2.24, 11.07, 13.55], [-4.47, 9.49, 13.55], [-2.24, 9.49, 15.79], [-4.47, 7.91, 15.79], [-2.24, 6.33, 15.79], [-4.47, 6.33, 18.03], [-6.71, 4.75, 18.03], [-4.47, 9.49, 18.03], [-2.24, 9.49, 20.27], [-4.47, 7.91, 20.27], [-2.24, 6.33, 20.27], [-4.48, 6.32, 22.53], [-6.72, 4.75, 22.47], [-4.47, 9.5, 22.46], [-2.27, 9.47, 24.67], [-4.49, 7.92, 24.7], [-2.27, 6.31, 24.79], [-5.23, 7.54, 28.33], [-6.69, 4.91, 26.79], [-4.41, 9.81, 26.69], [-6.71, 9.43, 6.97], [0.01, 1.5, 6.96], [-6.7, 6.23, 6.69], [-4.47, 12.65, 9.05], [2.24, 4.74, 9.11], [0.0, 3.17, 9.08], [2.24, 3.16, 11.32], [0.0, 1.58, 11.32], [-6.71, 6.33, 11.32], [-8.95, 6.33, 13.55], [2.24, 4.75, 13.55], [0.0, 3.16, 13.55], [2.24, 3.16, 15.79], [0.0, 1.58, 15.79], [-6.71, 6.33, 15.79], [0.0, 0.0, 18.03], [2.24, 4.75, 18.03], [0.0, 3.16, 18.03], [-6.71, 9.49, 20.27], [0.0, 1.58, 20.27], [-6.71, 6.33, 20.27], [-8.94, 6.35, 22.5], [2.25, 4.78, 22.48], [-0.01, 3.18, 22.46], [-6.66, 9.48, 24.62], [-0.02, 1.67, 24.72], [-6.74, 6.41, 24.68], [0.18, 0.37, 27.37], [2.32, 4.86, 26.77], [-0.01, 3.75, 26.49], [-2.23, 3.11, 6.97], [0.01, 7.83, 6.96], [2.25, 6.23, 6.69], [0.0, 6.32, 9.05], [-2.24, 4.74, 9.11], [-4.47, 3.17, 9.08], [-2.24, 3.16, 11.32], [0.0, 7.91, 11.32], [2.24, 6.33, 11.32], [0.0, 6.33, 13.55], [-2.24, 4.75, 13.55], [-4.47, 3.16, 13.55], [-2.24, 3.16, 15.79], [0.0, 7.91, 15.79], [2.24, 6.33, 15.79], [0.0, 6.33, 18.03], [-2.24, 4.75, 18.03], [-4.47, 3.16, 18.03], [-2.24, 3.16, 20.27], [0.0, 7.91, 20.27], [2.24, 6.33, 20.27], [-0.03, 6.31, 22.53], [-2.26, 4.74, 22.52], [-0.02, 9.47, 22.5], [-2.31, 3.13, 24.71], [-0.03, 7.88, 24.75], [2.26, 6.4, 24.67], [-0.18, 6.53, 28.26], [-2.31, 4.78, 27.1], [-4.56, 3.46, 26.65], [-0.65, 2.91, 41.43], [0.01, 7.26, 40.13], [-2.14, 4.07, 40.24], [2.18, 6.74, 40.51], [-2.12, 7.9, 40.6], [-4.01, 5.34, 39.89], [-0.58, 5.31, 39.16], [-5.57, 4.15, 38.44], [-3.28, 7.21, 38.46], [0.19, 8.59, 38.32], [-2.37, 2.89, 38.27], [-1.58, 6.02, 37.52], [1.79, 6.02, 37.11], [-2.21, 4.13, 36.21], [0.03, 7.26, 36.25], [0.05, 3.53, 36.23], [-4.47, 4.7, 36.26], [-1.74, 8.51, 35.45], [-2.85, 2.2, 34.94], [-3.3, 7.27, 34.11], [-5.54, 4.11, 34.1], [-2.02, 5.34, 34.15], [-0.11, 6.0, 34.17], [-3.79, 2.82, 33.26], [-0.4, 2.92, 32.86], [0.08, 7.16, 32.09], [-2.12, 4.19, 32.04], [2.3, 6.79, 31.92], [-2.08, 7.86, 32.02], [-3.95, 5.27, 31.21], [-0.5, 5.54, 30.45], [-5.73, 4.31, 30.09], [-3.28, 7.22, 30.26], [0.02, 9.01, 29.08], [-2.49, 3.53, 29.31], [-2.72, 7.04, 28.11], [-5.12, 6.08, 41.43], [-4.46, 10.42, 40.13], [-6.61, 7.24, 40.24], [-2.29, 9.9, 40.51], [2.35, 4.74, 40.6], [0.46, 2.17, 39.89], [-5.06, 8.48, 39.16], [-1.1, 0.99, 38.44], [1.19, 4.04, 38.46], [-4.28, 11.75, 38.32], [-6.84, 6.05, 38.27], [-6.05, 9.18, 37.52], [-2.68, 9.19, 37.11], [-6.68, 7.29, 36.21], [-4.45, 10.43, 36.25], [-4.42, 6.7, 36.23], [0.0, 1.53, 36.26], [2.73, 5.35, 35.45], [-7.33, 5.36, 34.94], [1.18, 4.11, 34.11], [-1.07, 0.95, 34.1], [-6.5, 8.54, 34.16], [-4.6, 9.2, 34.17], [-8.24, 6.0, 33.25], [-4.9, 6.04, 32.86], [-4.42, 10.32, 32.05], [-6.59, 7.38, 32.06], [-2.22, 9.89, 31.97], [2.46, 4.77, 31.73], [0.5, 2.12, 31.22], [-5.14, 8.51, 30.58], [-1.39, 1.59, 30.06], [1.1, 4.03, 30.08], [2.36, 6.71, 28.32], [-6.98, 5.83, 29.02], [1.19, 2.57, 28.28]], "largest_force_eV_per_A": 0.034}, "notes_on_the_results": {"warnings": ["The Fermi level has reached r²SCAN's own valence band, whose carriers hold it back, so the barriers are less sure. The edges are read just behind the relaxed atoms.", "A negative barrier's size isn't reliable, since the edges were corrected after the charge had settled, and the k-mesh misses the band's extremum. It means that there is little or no barrier, and that the other is about the gap.", "The joined cell has rearranged, moving an atom of Sc in ScPdSb by 2.0 Å and an atom of S in CuS₂ by 3.1 Å, and another search could end elsewhere.", "The crystals have begun to react or mix, and the values include that. These atoms have lost at least half of their shortest bonds to their own crystal, and are bonded to the other: 1 Sc of ScPdSb (from Pd to S), 3 S of CuS₂ (from S to Pd) and 1 S of CuS₂ (from S to Sb)."]}, "run_times": ["structure search with the learned potential PET-MAD and D3 (162 atoms): 296 s on 16 vCPUs (Intel Xeon).", "r²SCAN+rVV10 potentials and edges of a bulk crystal in our DFT code (3 atoms): 10 s on 16 vCPUs (Intel Xeon).", "HSE06 band edges of a bulk crystal in our DFT code (3 atoms): 9 s on 16 vCPUs (AMD EPYC).", "r²SCAN+rVV10 relaxation of a slab in our DFT code, 3 runs (72 to 162 atoms): 72 to 802 s each on 16 vCPUs (Intel Xeon).", "r²SCAN+rVV10 single point of a slab in our DFT code (162 atoms): 416 s on 60 vCPUs (Intel Xeon).", "r²SCAN+rVV10 single point of a slab in our DFT code, 2 runs (72 to 90 atoms): 135 to 562 s each on 16 vCPUs (Intel Xeon)."]}